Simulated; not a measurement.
{"material": "P6₂22 TaGe₂(10-10) on P-4m2 AlGaAs₂(100) [zincblende (110)]", "family": "metals on semiconductors and insulators", "design": {"substrate": "AlGaAs2", "film": "TaGe2", "fit": 1}, "method": "One abrupt interface between two stoichiometric slabs in vacuum, at 0 K, with the film strained to the substrate. Indices are on the axes of each space group's standard setting. Each crystal was relaxed beforehand in r²SCAN+rVV10 in VASP. The learned potential PET-MAD ranked its faces and endings, and with D3 chose the arrangement, and but for magnetic metals and some other magnets set the film's thinning and inner displacements and each slab's far face, which DFT holds as they are. r²SCAN+rVV10 in our DFT code (PAW, 480 eV, dipole correction) relaxed up to 6 Å on each side of the interface, and the same atoms of each slab alone, for up to three pairs of endings. The values are those of the pair with the highest work of separation less the cost of its two cuts, which is the potential's less what the bare slabs gain in DFT. Band edges are those of the unstrained bulk crystals in HSE06, plus any spin–orbit shift from r²SCAN in VASP, lined up by the atoms' potentials in each slab's middle, and followed to the interface along any field there.", "check_against_measurements": {"summary": "The barriers were compared with published measurements on 249 pairs, whatever face was measured and with a pair's two barriers related by its measured gap, and were 0.45 eV off for electrons and 0.53 for holes (root mean square), with the largest misses on wide gaps. Their differences between two substrates under one metal beat predicting none, though for electrons only narrowly without the gaps of over 5 eV, but those between two metals on one substrate didn't: they were 0.44 eV off against 0.38, though 70% of those measured at 0.2 eV or more had the right sign. The works were compared with those of 62 pairs, mostly from liquid drops on ceramics or glass and then raised by 28% (the median by which the solid metals' calculated surface energies exceed their liquids' measured surface tensions), and were 0.76 J/m² too high on average, most of all on nitrides, SiC and diamond, and their differences were worse than predicting none (1.04 against 0.54 J/m²). The dipole is unchecked. Where two metals' barriers were calculated to differ by 0.65 eV or more, the measured difference was typically a third of that, so a ranking of metals is the calculation's, and may not hold in real contacts. The 25 electron barriers that were calculated at 0.6 eV or less, with 1.5 eV or more for holes, were 0.5 eV too low on average. About a fifth of the library was added after this comparison: most of its magnets, ordered alloys and semimetals, every crystal of over 24 atoms, and those with Pr, Nd or a noble gas. Eleven electron barriers with those metals, seven of them Cr's, were then 0.77 eV off, or 0.43 without Cr on BN, which was 2.2 eV too low. Three more were stopped unfinished.", "properties": {"electron barrier": {"bar": "missed, with an error in a change of substrate of 0.63 eV, against a bar of 0.40 and 1.31 for predicting no change", "least_change_taken_as_resolved": "0.65 eV"}, "hole barrier": {"bar": "missed, with an error in a change of substrate of 0.80 eV, against a bar of 0.40 and 1.71 for predicting no change", "least_change_taken_as_resolved": "0.8 eV"}}, "failed": {"a barrier's change between two metals on one substrate": "an error of 0.44 eV, against a bar of 0.40 and 0.38 for predicting no change", "work of separation": "an error in a change of 1.04 J/m², against a bar of 0.45 and 0.54 for predicting no change"}}, "known_limit": "Against measurements of liquid metals on crystals with a gap, this method's works of separation did worse than predicting no change. They are those of ideal, clean faces, and can be many times the measured ones, above all on diamond, SiC and nitrides.", "warnings": ["Under this face, AlGaAs₂'s ordered cell has planes with unlike shares of Ga and Al, where a random alloy's are alike. So its bare levels and the values belong to this ordering and ending, and needn't be the alloy's.", "AlGaAs₂ is a small ordered cell, which stands for a crystal whose mixed atoms are usually disordered. Its gap and band edges may differ from a random one's by a few tenths of an eV.", "Nothing tests how far the two crystals would react in time, or whether this interface could be grown. Other faces, endings or oxygen contents can give very different values."], "substrate": {"formula": "AlGaAs2", "space_group": "P-4m2", "lattice_lengths_A": [3.996, 3.996, 5.672], "face": "(100)", "cells_in_the_ending": 1, "outer_planes_before_relaxing": "AlAs, GaAs at 2.0 Å", "on_the_relaxed_bare_face": "each element's outermost atom lies at a depth of 0.0 Å for As, 0.7 Å for Al and 2.1 Å for Ga", "hse06_gap_eV": 1.75, "r2scan_rvv10_gap_without_spin_orbit_coupling_eV": 1.46, "spin_orbit_coupling_included": true, "bare_ionisation_energy_eV": 5.41, "bare_electron_affinity_eV": 3.66}, "film": {"formula": "TaGe2", "space_group": "P6_222", "lattice_lengths_A": [4.948, 4.948, 6.731], "face": "(10-10)", "cells_in_the_ending": 1, "outer_planes_before_relaxing": "Ta, Ge₂ at 0.7 Å, Ge at 1.4 Å, Ta₂ at 2.1 Å", "on_the_relaxed_bare_face": "each element's outermost atom lies at a depth of 0.0 Å for Ta and 0.1 Å for Ge", "note": "The lattice lengths are the unstrained crystal's, and the bare levels the strained film's.", "bare_work_function_eV": 4.01}, "fit": "2 cells of TaGe₂(10-10) on 3 of AlGaAs₂(100), with [0001] along [011], in 68.0 Å² and 126 atoms; the film is strained by +3.1% and −1.0% in the plane and −0.4% along its normal", "values": {"electron_barrier_eV": 0.83, "hole_barrier_eV": 0.92, "work_of_separation_J_per_m2": 1.48, "shortest_distance_across_A": 2.44, "interface_dipole_eV": -0.49}, "standard_errors": {"work_of_separation_J_per_m2": 0.02, "electron_barrier_eV": 0.03, "hole_barrier_eV": 0.03, "interface_dipole_eV": 0.08, "shortest_distance_across_A": 0.01}, "definitions": {"electron_barrier_eV": "The substrate's conduction edge less the Fermi level.", "hole_barrier_eV": "The Fermi level less the substrate's valence edge.", "work_of_separation_J_per_m2": "The energy to part the interface into two relaxed slabs, with the film still strained.", "shortest_distance_across_A": "The shortest distance between an atom of the substrate and one of the film.", "interface_dipole_eV": "How far joining raises the film's levels against the substrate's, from where a common vacuum level puts them.", "standard_errors": "Rough allowances for tied endings, a field in a slab, charge in r²SCAN's bands or a semimetal's gap on the k-mesh. They aren't statistical, and leave out the method's own error."}, "search": ["the learned potential PET-MAD, with D3's dispersion, relaxed 32 placings of 4 pairs of endings, and has a work of separation of 1.50 J/m² for this one", "AlGaAs₂ ends, before relaxing and in one cell of its face, in AlAs, GaAs at 2.0 Å", "TaGe₂ ends, before relaxing and in one cell of its face, in Ta, Ge₂ at 0.7 Å, Ge at 1.4 Å, Ta₂ at 2.1 Å", "AlGaAs₂'s indices are on its ordered cell's axes, and its (100) is the (110) face of its parent zincblende", "TaGe₂ is chiral, and the search may have laid it in either hand"], "other_endings": ["in the same DFT with AlGaAs₂ ending in GaAs, AlAs at 2.0 Å, which ranks 0.04 J/m² behind: electron barrier 0.90 eV, hole barrier 0.85 eV, dipole −0.65 eV and work of separation 1.44 J/m², with a bare ionisation energy of 5.51 eV for AlGaAs₂ and Ta–Ga nearest across (its joined cell's furthest atom, of Ga, moved 0.64 Å)", "in the same DFT with TaGe₂ ending in Ge₂, Ge at 0.7 Å, Ta₂ at 1.4 Å, Ge at 2.2 Å, which ranks 0.44 J/m² behind: electron barrier 1.16 eV, hole barrier 0.59 eV, dipole −0.14 eV and work of separation 1.04 J/m², with a bare work function of 4.67 eV for TaGe₂ and Ge–As nearest across (its joined cell's furthest atom, of As, moved 0.52 Å)", "another pair of endings ties with the first, in this ranking or in the potential's alone, so its values could have come first"], "bonding": "shortest distance across 2.44 Å (Ta–As, the film's atom first); contacts within 1.17 times their covalent radii and 0.7 Å of both atoms' shortest: Ta–As 2.9 per nm² at 2.44–2.95 Å, Ge–As 2.9 per nm² at 2.47–2.50 Å, Ge–Al 4.4 per nm² at 2.67–2.70 Å, Ta–Al 5.9 per nm² at 2.76–3.12 Å", "structure": {"cell_A": [[3.996, 5.672, 0.0], [-7.992, 5.672, 0.0], [0.0, 0.0, 50.4]], "symbols": "Ga As Al As Ga As Al As Ga As Al As Ga As Al As Ga As Al As Ga As Al As Ga As Al As Ga As Al As Ga As Al As Ga As Al As Ga As Al As Ga As Al As Ga As Al As Ga As Al As Ga As Al As Ga As Al As Ga As Al As Ga As Al As Ge Ge Ge Ta Ta Ge Ge Ge Ta Ge Ge Ge Ta Ta Ge Ge Ge Ta Ge Ge Ge Ta Ta Ge Ge Ge Ta Ge Ge Ge Ta Ta Ge Ge Ge Ta Ge Ge Ge Ta Ta Ge Ge Ge Ta Ge Ge Ge Ta Ta Ge Ge Ge Ta", "substrate_atoms": 72, "positions_from_the_learned_potential_A": [[-4.0, 5.25, 7.96], [-2.0, 9.75, 7.27], [-2.0, 8.52, 9.4], [-4.0, 7.1, 9.52], [-3.99, 5.65, 11.52], [-2.0, 9.89, 11.47], [-2.0, 8.51, 13.5], [-4.0, 7.09, 13.5], [-4.0, 5.67, 15.49], [-2.0, 9.92, 15.49], [-2.0, 8.51, 17.49], [-4.0, 7.09, 17.49], [-4.0, 5.67, 19.49], [-2.0, 9.92, 19.49], [-2.0, 8.51, 21.49], [-4.0, 7.09, 21.49], [-4.0, 5.67, 23.49], [-2.0, 9.92, 23.49], [-2.01, 8.52, 25.51], [-4.01, 7.13, 25.39], [-3.99, 5.56, 27.22], [-2.01, 9.91, 27.56], [-1.9, 8.57, 29.67], [-3.93, 7.13, 29.04], [-4.0, 10.93, 7.96], [1.99, 4.08, 7.27], [2.0, 2.85, 9.4], [-0.0, 1.43, 9.52], [-3.99, 11.33, 11.52], [2.0, 4.22, 11.47], [2.0, 2.84, 13.5], [-0.0, 1.42, 13.5], [0.0, 0.0, 15.49], [2.0, 4.25, 15.49], [2.0, 2.84, 17.49], [-0.0, 1.42, 17.49], [0.0, 0.0, 19.49], [2.0, 4.25, 19.49], [2.0, 2.84, 21.49], [-0.0, 1.42, 21.49], [0.0, 0.0, 23.49], [2.0, 4.25, 23.49], [2.01, 2.87, 25.5], [0.01, 1.45, 25.49], [0.01, 0.02, 27.46], [2.04, 4.26, 27.54], [2.01, 2.87, 29.59], [-0.1, 1.6, 29.46], [-0.0, 5.25, 7.96], [-2.0, 4.08, 7.27], [-2.0, 2.85, 9.4], [-0.0, 7.1, 9.52], [0.0, 5.65, 11.52], [-2.0, 4.22, 11.47], [-2.0, 2.84, 13.5], [-0.0, 7.09, 13.5], [-0.0, 5.67, 15.49], [-2.0, 4.25, 15.49], [-2.0, 2.84, 17.49], [-0.0, 7.09, 17.49], [-0.0, 5.67, 19.49], [-2.0, 4.25, 19.49], [-2.0, 2.84, 21.49], [-0.0, 7.09, 21.49], [-0.0, 5.67, 23.49], [-2.0, 4.25, 23.49], [-2.01, 2.84, 25.5], [-0.01, 7.1, 25.5], [0.01, 5.62, 27.46], [-2.01, 4.23, 27.52], [-2.14, 3.05, 29.73], [0.05, 7.03, 29.48], [-0.03, 1.41, 43.13], [0.22, 6.8, 43.12], [0.09, 4.1, 42.51], [-2.17, 2.92, 41.73], [2.34, 5.3, 41.73], [-5.91, 8.36, 41.2], [0.38, 6.72, 40.37], [-0.21, 1.5, 40.37], [0.08, 4.11, 39.61], [-2.27, 2.94, 38.97], [2.44, 5.28, 38.97], [-5.91, 8.36, 38.32], [-0.26, 1.51, 37.53], [0.42, 6.71, 37.54], [0.08, 4.11, 36.79], [2.4, 5.31, 36.11], [-2.24, 2.91, 36.1], [-5.92, 8.37, 35.45], [-0.26, 1.53, 34.73], [0.43, 6.68, 34.73], [0.06, 4.09, 34.07], [-2.22, 2.91, 33.22], [2.37, 5.29, 33.35], [-5.92, 8.45, 32.33], [0.38, 6.58, 31.91], [-0.27, 1.38, 31.91], [-0.06, 3.98, 31.32], [-4.03, 4.25, 43.13], [-3.78, 9.63, 43.12], [-3.91, 6.94, 42.51], [-6.17, 5.75, 41.73], [-1.66, 8.13, 41.73], [-1.91, 5.52, 41.2], [-3.62, 9.55, 40.37], [-4.2, 4.33, 40.37], [-3.92, 6.95, 39.61], [-6.27, 5.77, 38.97], [-1.56, 8.11, 38.97], [-1.92, 5.53, 38.32], [-4.25, 4.35, 37.53], [-3.58, 9.55, 37.54], [-3.92, 6.94, 36.79], [-1.6, 8.16, 36.09], [-6.22, 5.72, 36.09], [-1.93, 5.51, 35.44], [-4.22, 4.35, 34.61], [-3.59, 9.54, 34.66], [-3.91, 6.95, 34.14], [-6.23, 5.79, 33.32], [-1.58, 8.1, 33.34], [-2.0, 5.52, 32.34], [-3.23, 9.61, 31.69], [-4.55, 4.39, 31.56], [-3.94, 7.05, 31.45]], "relaxed_positions_A": [[-4.0, 5.25, 7.96], [-2.0, 9.75, 7.27], [-2.0, 8.52, 9.4], [-4.0, 7.1, 9.52], [-3.99, 5.65, 11.52], [-2.0, 9.89, 11.47], [-2.0, 8.51, 13.5], [-4.0, 7.09, 13.5], [-4.0, 5.67, 15.49], [-2.0, 9.92, 15.49], [-2.0, 8.51, 17.49], [-4.0, 7.09, 17.49], [-4.0, 5.67, 19.49], [-2.0, 9.92, 19.49], [-2.0, 8.51, 21.49], [-4.0, 7.09, 21.49], [-4.0, 5.67, 23.49], [-2.0, 9.92, 23.49], [-2.0, 8.52, 25.51], [-4.01, 7.13, 25.39], [-4.0, 5.57, 27.23], [-2.01, 9.92, 27.56], [-1.9, 8.63, 29.71], [-3.89, 7.16, 29.01], [-4.0, 10.93, 7.96], [1.99, 4.08, 7.27], [2.0, 2.85, 9.4], [-0.0, 1.43, 9.52], [-3.99, 11.33, 11.52], [2.0, 4.22, 11.47], [2.0, 2.84, 13.5], [0.0, 1.42, 13.5], [0.0, 0.0, 15.49], [2.0, 4.25, 15.49], [2.0, 2.84, 17.49], [0.0, 1.42, 17.49], [0.0, 0.0, 19.49], [2.0, 4.25, 19.49], [2.0, 2.84, 21.49], [0.0, 1.42, 21.49], [0.0, 0.0, 23.49], [2.0, 4.25, 23.49], [2.01, 2.88, 25.53], [0.02, 1.44, 25.49], [0.01, 0.02, 27.48], [2.03, 4.28, 27.58], [2.08, 2.85, 29.62], [-0.08, 1.66, 29.45], [-0.0, 5.25, 7.96], [-2.0, 4.08, 7.27], [-2.0, 2.85, 9.4], [-0.0, 7.1, 9.52], [0.0, 5.65, 11.52], [-2.0, 4.22, 11.47], [-2.0, 2.84, 13.5], [0.0, 7.09, 13.5], [0.0, 5.67, 15.49], [-2.0, 4.25, 15.49], [-2.0, 2.84, 17.49], [0.0, 7.09, 17.49], [0.0, 5.67, 19.49], [-2.0, 4.25, 19.49], [-2.0, 2.84, 21.49], [0.0, 7.09, 21.49], [0.0, 5.67, 23.49], [-2.0, 4.25, 23.49], [-2.0, 2.83, 25.49], [-0.0, 7.09, 25.5], [0.0, 5.65, 27.48], [-2.0, 4.24, 27.48], [-2.15, 3.08, 29.68], [0.03, 7.09, 29.46], [-0.03, 1.37, 43.14], [0.22, 6.76, 43.13], [0.09, 4.06, 42.52], [-2.17, 2.88, 41.74], [2.34, 5.26, 41.75], [-5.91, 8.32, 41.22], [0.38, 6.68, 40.38], [-0.21, 1.46, 40.38], [0.08, 4.07, 39.63], [-2.27, 2.9, 38.98], [2.44, 5.24, 38.99], [-5.91, 8.33, 38.34], [-0.26, 1.47, 37.55], [0.42, 6.67, 37.55], [0.08, 4.07, 36.8], [2.41, 5.28, 36.11], [-2.25, 2.87, 36.1], [-5.91, 8.33, 35.45], [-0.26, 1.51, 34.72], [0.44, 6.64, 34.7], [0.07, 4.05, 34.09], [-2.19, 2.86, 33.2], [2.39, 5.24, 33.36], [-5.93, 8.42, 32.32], [0.42, 6.5, 31.86], [-0.3, 1.29, 31.88], [-0.13, 3.9, 31.37], [-4.03, 4.21, 43.14], [-3.78, 9.6, 43.13], [-3.91, 6.9, 42.52], [-6.17, 5.72, 41.74], [-1.66, 8.1, 41.75], [-1.91, 5.49, 41.22], [-3.62, 9.52, 40.38], [-4.2, 4.3, 40.38], [-3.92, 6.91, 39.63], [-6.27, 5.74, 38.98], [-1.56, 8.08, 38.99], [-1.92, 5.49, 38.34], [-4.25, 4.31, 37.55], [-3.58, 9.51, 37.55], [-3.92, 6.91, 36.8], [-1.58, 8.11, 36.11], [-6.23, 5.69, 36.11], [-1.92, 5.48, 35.43], [-4.24, 4.33, 34.61], [-3.57, 9.49, 34.68], [-3.93, 6.92, 34.14], [-6.24, 5.78, 33.35], [-1.57, 8.06, 33.32], [-2.0, 5.5, 32.42], [-3.31, 9.58, 31.76], [-4.62, 4.42, 31.57], [-3.92, 7.02, 31.45]], "largest_force_eV_per_A": 0.056}, "run_times": ["structure search with the learned potential PET-MAD and D3 (126 atoms): 178 s on 16 vCPUs (AMD EPYC).", "r²SCAN+rVV10 potentials and edges of a bulk crystal in our DFT code (4 atoms): 7 s on 16 vCPUs (Intel Xeon).", "HSE06 band edges of a bulk crystal in our DFT code (4 atoms): 9 s on 16 vCPUs (AMD EPYC).", "r²SCAN+rVV10 relaxation of a slab in our DFT code, 7 runs (54 to 126 atoms): 34 to 644 s each on 16 vCPUs (AMD EPYC, Intel Xeon).", "r²SCAN+rVV10 single point of a slab in our DFT code, 3 runs (126 atoms): 215 to 384 s each on 60 vCPUs (AMD EPYC, Intel Xeon).", "r²SCAN+rVV10 single point of a slab in our DFT code, 4 runs (54 to 72 atoms): 83 to 167 s each on 16 vCPUs (Intel Xeon)."]}